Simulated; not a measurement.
{"material": "P-3m1 La₂O₂S(0001) on P-3m1 HfS₂(0001)", "family": "junctions of semiconductors and insulators", "design": {"substrate": "HfS2", "film": "La2O2S", "fit": 1}, "method": "One abrupt interface between two stoichiometric slabs in vacuum, at 0 K, with the film strained to the substrate. Indices are on the axes of each space group's standard setting. Each crystal was relaxed beforehand in r²SCAN+rVV10 in VASP. The learned potential PET-MAD ranked its faces and endings, and with D3 chose the arrangement, and but for magnetic metals and some other magnets set the film's thinning and inner displacements and each slab's far face, which DFT holds as they are. r²SCAN+rVV10 in our DFT code (PAW, 480 eV, dipole correction) relaxed up to 6 Å on each side of the interface, and the same atoms of each slab alone, for up to three pairs of endings. The values are those of the pair with the highest work of separation less the cost of its two cuts, which is the potential's less what the bare slabs gain in DFT. Band edges are those of the unstrained bulk crystals in HSE06, plus any spin–orbit shift from r²SCAN in VASP, lined up by the atoms' potentials in each slab's middle, and followed to the interface along any field there.", "check_against_measurements": {"summary": "The valence offsets were compared with published measurements on 103 pairs, whatever face was measured, and the conduction offsets on 40, many of them derived from measured gaps. They were 0.91 and 0.93 eV off (root mean square). Half of the valence offsets were within 0.38 eV, but 19 missed by over 1 eV, and the worst by 3.9 eV. Sorted afterwards, those with a face that is said to be made neutral by a partly filled plane, or with a warning of a field, did no better than predicting no change, and those with a gap of over 6 eV were about 1.2 eV off. The work and the dipole are unchecked. About a fifth of the library was added after this comparison: most of its magnets, ordered alloys and semimetals, every crystal of over 24 atoms, and those with Pr, Nd or a noble gas.", "properties": {"valence offset": {"bar": "missed, with a mean error in a change of 0.92 eV, against a bar of 0.35 and 1.76 for predicting no change", "least_change_taken_as_resolved": "0.95 eV"}, "conduction offset": {"bar": "missed, with a mean error in a change of 0.70 eV, against a bar of 0.35 and 1.42 for predicting no change", "least_change_taken_as_resolved": "0.95 eV"}}}, "warnings": ["Nothing tests how far the two crystals would react in time, or whether this interface could be grown. Other faces, endings or oxygen contents can give very different values."], "substrate": {"formula": "HfS2", "space_group": "P-3m1", "lattice_lengths_A": [3.63, 3.63, 5.885], "face": "(0001)", "cells_in_the_ending": 1, "outer_planes_before_relaxing": "S, Hf at 1.4 Å, S at 2.9 Å", "on_the_relaxed_bare_face": "each element's outermost atom lies at a depth of 0.0 Å for S and 1.4 Å for Hf", "hse06_gap_eV": 1.85, "r2scan_rvv10_gap_without_spin_orbit_coupling_eV": 1.33, "spin_orbit_coupling_included": true, "bare_ionisation_energy_eV": 6.81, "bare_electron_affinity_eV": 4.96}, "film": {"formula": "La2O2S", "space_group": "P-3m1", "lattice_lengths_A": [4.042, 4.042, 6.931], "face": "(0001)", "cells_in_the_ending": 1, "outer_planes_before_relaxing": "O, La at 0.6 Å, S at 2.6 Å", "on_the_relaxed_bare_face": "each element's outermost atom lies at a depth of 0.0 Å for O, 0.5 Å for La and 2.4 Å for S", "note": "The lattice lengths are the unstrained crystal's, and the bare levels the strained film's.", "hse06_gap_eV": 4.08, "r2scan_rvv10_gap_without_spin_orbit_coupling_eV": 3.34, "spin_orbit_coupling_included": true, "bare_ionisation_energy_eV": 5.52, "bare_electron_affinity_eV": 1.43}, "fit": "3 cells of La₂O₂S(0001) on 4 of HfS₂(0001), with [01-10] along [11-20], in 45.6 Å² and 93 atoms; the film is strained by +3.7% and +3.7% in the plane and −3.1% along its normal", "values": {"valence_offset_eV": 1.02, "conduction_offset_eV": 3.26, "work_of_separation_J_per_m2": 0.36, "shortest_distance_across_A": 3.08, "interface_dipole_eV": -0.27, "alignment": "staggered (type II), with the lower conduction edge in HfS₂ and the higher valence edge in La₂O₂S"}, "standard_errors": {}, "definitions": {"valence_offset_eV": "The film's valence edge less the substrate's.", "conduction_offset_eV": "The film's conduction edge less the substrate's.", "work_of_separation_J_per_m2": "The energy to part the interface into two relaxed slabs, with the film still strained.", "shortest_distance_across_A": "The shortest distance between an atom of the substrate and one of the film.", "interface_dipole_eV": "How far joining raises the film's levels against the substrate's, from where a common vacuum level puts them."}, "search": ["the learned potential PET-MAD, with D3's dispersion, relaxed 32 placings, and has a work of separation of 0.65 J/m² for this one", "HfS₂ ends, before relaxing and in one cell of its face, in S, Hf at 1.4 Å, S at 2.9 Å", "La₂O₂S ends, before relaxing and in one cell of its face, in O, La at 0.6 Å, S at 2.6 Å"], "other_endings": [], "bonding": "shortest distance across 3.08 Å (O–S, the film's atom first); contacts within 1.17 times their covalent radii and 0.7 Å of both atoms' shortest: La–S 6.6 per nm² at 3.50–3.52 Å", "structure": {"cell_A": [[7.26, 0.0, 0.0], [-3.63, 6.287, 0.0], [0.0, 0.0, 56.0]], "symbols": "S Hf S S Hf S S Hf S S Hf S S Hf S S Hf S S Hf S S Hf S S Hf S S Hf S S Hf S S Hf S S Hf S S Hf S S Hf S S Hf S O La S La O O La S La O O La S La O O La S La O O La S La O O La S La O O La S La O O La S La O O La S La O", "substrate_atoms": 48, "positions_from_the_learned_potential_A": [[1.81, 1.04, 7.26], [3.62, 6.27, 8.69], [-0.0, 2.09, 10.13], [1.81, 1.05, 13.14], [0.0, 0.0, 14.57], [-0.0, 2.1, 16.01], [1.81, 1.05, 19.02], [0.0, 0.0, 20.46], [-0.0, 2.1, 21.9], [1.82, 1.05, 24.87], [7.26, 0.0, 26.28], [0.02, 2.11, 27.74], [-0.0, 4.18, 7.26], [5.44, 3.13, 8.69], [-1.82, 5.23, 10.13], [-0.0, 4.19, 13.14], [5.44, 3.14, 14.57], [-1.81, 5.24, 16.01], [-0.0, 4.19, 19.02], [5.44, 3.14, 20.46], [-1.81, 5.24, 21.9], [0.0, 4.19, 24.86], [-1.81, 3.14, 26.29], [-1.83, 5.24, 27.74], [5.44, 1.04, 7.26], [-0.01, 6.27, 8.69], [3.63, 2.09, 10.13], [5.44, 1.05, 13.14], [3.63, 0.0, 14.57], [3.63, 2.1, 16.01], [5.44, 1.05, 19.02], [3.63, 0.0, 20.46], [3.63, 2.1, 21.9], [5.45, 1.05, 24.86], [0.01, 6.28, 26.28], [3.64, 2.08, 27.75], [3.63, 4.18, 7.26], [1.81, 3.13, 8.69], [1.81, 5.23, 10.13], [3.63, 4.19, 13.14], [1.81, 3.14, 14.57], [1.81, 5.24, 16.01], [3.63, 4.19, 19.02], [1.81, 3.14, 20.46], [1.81, 5.24, 21.9], [3.64, 4.19, 24.86], [1.83, 3.15, 26.28], [1.82, 5.24, 27.76], [4.2, 5.22, 48.74], [6.62, 1.03, 48.22], [1.78, 1.04, 46.31], [4.2, 5.23, 44.4], [6.62, 1.04, 43.79], [4.21, 5.23, 42.06], [6.63, 1.04, 41.45], [1.79, 1.04, 39.57], [4.21, 5.23, 37.68], [6.62, 1.04, 37.07], [4.21, 5.23, 35.34], [6.62, 1.04, 34.7], [1.78, 1.04, 32.86], [4.09, 5.23, 30.89], [6.51, 0.87, 30.49], [4.2, 1.03, 48.74], [2.99, 3.13, 48.22], [5.41, 3.13, 46.31], [4.2, 1.03, 44.4], [2.99, 3.14, 43.79], [4.21, 1.04, 42.06], [3.0, 3.13, 41.45], [5.42, 3.13, 39.57], [4.21, 1.04, 37.68], [2.99, 3.14, 37.07], [4.21, 1.04, 35.34], [2.99, 3.12, 34.7], [5.41, 3.14, 32.85], [4.25, 0.96, 30.89], [2.89, 3.32, 30.5], [0.57, 3.13, 48.74], [-0.64, 5.22, 48.22], [1.78, 5.23, 46.31], [0.57, 3.13, 44.4], [-0.64, 5.23, 43.79], [0.58, 3.13, 42.06], [-0.63, 5.23, 41.45], [1.79, 5.23, 39.57], [0.58, 3.13, 37.68], [-0.64, 5.23, 37.07], [0.58, 3.13, 35.34], [-0.65, 5.23, 34.7], [1.79, 5.23, 32.93], [0.61, 3.23, 30.89], [-0.43, 5.22, 30.49]], "relaxed_positions_A": [[1.81, 1.04, 7.26], [3.62, 6.27, 8.69], [-0.0, 2.09, 10.13], [1.81, 1.05, 13.14], [0.0, 0.0, 14.57], [0.0, 2.1, 16.01], [1.81, 1.05, 19.02], [0.0, 0.0, 20.46], [0.0, 2.1, 21.9], [1.82, 1.05, 24.93], [7.26, -0.0, 26.35], [-0.0, 2.1, 27.8], [-0.0, 4.18, 7.26], [5.44, 3.13, 8.69], [-1.82, 5.23, 10.13], [0.0, 4.19, 13.14], [5.44, 3.14, 14.57], [-1.81, 5.24, 16.01], [0.0, 4.19, 19.02], [5.44, 3.14, 20.46], [-1.81, 5.24, 21.9], [0.0, 4.2, 24.92], [-1.81, 3.14, 26.36], [-1.82, 5.24, 27.8], [5.44, 1.04, 7.26], [-0.01, 6.27, 8.69], [3.63, 2.09, 10.13], [5.44, 1.05, 13.14], [3.63, 0.0, 14.57], [3.63, 2.1, 16.01], [5.44, 1.05, 19.02], [3.63, 0.0, 20.46], [3.63, 2.1, 21.9], [5.45, 1.05, 24.92], [0.01, 6.29, 26.35], [3.64, 2.09, 27.8], [3.63, 4.18, 7.26], [1.81, 3.13, 8.69], [1.81, 5.23, 10.13], [3.63, 4.19, 13.14], [1.81, 3.14, 14.57], [1.81, 5.24, 16.01], [3.63, 4.19, 19.02], [1.81, 3.14, 20.46], [1.81, 5.24, 21.9], [3.63, 4.19, 24.92], [1.81, 3.15, 26.35], [1.81, 5.24, 27.81], [4.19, 5.23, 48.85], [6.61, 1.03, 48.33], [1.77, 1.04, 46.42], [4.19, 5.23, 44.51], [6.61, 1.04, 43.9], [4.2, 5.23, 42.17], [6.62, 1.04, 41.56], [1.78, 1.04, 39.68], [4.2, 5.23, 37.79], [6.61, 1.04, 37.18], [4.2, 5.23, 35.45], [6.61, 1.05, 34.84], [1.78, 1.04, 32.95], [4.14, 5.24, 31.07], [6.57, 0.94, 30.59], [4.19, 1.03, 48.85], [2.98, 3.13, 48.33], [5.4, 3.13, 46.42], [4.19, 1.04, 44.51], [2.98, 3.14, 43.9], [4.2, 1.04, 42.17], [2.99, 3.14, 41.56], [5.41, 3.14, 39.68], [4.2, 1.04, 37.79], [2.98, 3.14, 37.18], [4.2, 1.04, 35.45], [2.99, 3.13, 34.84], [5.41, 3.14, 32.95], [4.21, 0.99, 31.07], [2.92, 3.23, 30.59], [0.56, 3.13, 48.85], [-0.65, 5.23, 48.33], [1.77, 5.23, 46.42], [0.56, 3.13, 44.51], [-0.64, 5.23, 43.9], [0.57, 3.14, 42.17], [-0.64, 5.23, 41.56], [1.78, 5.23, 39.68], [0.57, 3.14, 37.79], [-0.64, 5.23, 37.18], [0.57, 3.14, 35.45], [-0.65, 5.23, 34.84], [1.78, 5.23, 32.98], [0.6, 3.18, 31.07], [-0.53, 5.25, 30.59]], "largest_force_eV_per_A": 0.068}, "notes_on_the_results": {"warnings": ["In the slab of La₂O₂S, the elements' potentials have shifted from the bulk's by amounts that differ by 0.26 eV, and their mean places its edges."]}, "run_times": ["structure search with the learned potential PET-MAD and D3 (93 atoms): 116 s on 16 vCPUs (AMD EPYC).", "r²SCAN+rVV10 potentials and edges of a bulk crystal in our DFT code, 2 runs (3 to 5 atoms): 5 s each on 16 vCPUs (AMD EPYC).", "HSE06 band edges of a bulk crystal in our DFT code, 2 runs (3 to 5 atoms): 8 s each on 16 vCPUs (AMD EPYC).", "r²SCAN+rVV10 relaxation of a slab in our DFT code, 3 runs (45 to 93 atoms): 23 to 1,520 s each on 16 vCPUs (AMD EPYC, Intel Xeon).", "r²SCAN+rVV10 single point of a slab in our DFT code, 3 runs (45 to 93 atoms): 16 to 156 s each on 16 vCPUs (AMD EPYC, Intel Xeon)."]}